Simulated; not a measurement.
{"formula": "MgPt4Ge2", "space_group": "P4_2/mnm", "property": "Bader charges", "method": {"name": "r²SCAN, with Bader's analysis of the density", "program": "our DFT code", "known_error": "In our tests on over 100 crystals, our DFT code's and VASP's mean charges of an element differed by 0.01 e in the median, and by about 0.3 e at most, in perchlorates, where our DFT code's match a calculation with all the electrons."}, "notes": ["A Bader charge is not an oxidation state: in a salt it's usually smaller, and in an alloy it also counts how the atoms share the space.", "Our own script averages the atoms' charges, and gives any maximum of the density on a bond between two like atoms of a non-metal or metalloid to those atoms.", "Electrons between the atoms, as in an electride, count as an atom's unless the density has a maximum there.", "The values leave out spin–orbit coupling."], "values": {"mean_charges_e": {"Mg": 1.68, "Pt": -0.71, "Ge": 0.58}, "mean_basin_volumes_Å3": {"Mg": 6.6, "Pt": 21.1, "Ge": 13.5}}, "structure": {"cell": {"a": 7.923, "c": 3.756}, "sites": [["Mg", "2a", 0, 0, 0], ["Pt", "8i", 0.1885, 0.5594, 0], ["Ge", "4f", 0.2592, 0.2592, 0]], "relaxed_in": "r²SCAN", "starting_structure": "a guess, made by putting other elements into a known structure and scaling its cell"}, "ground_state": {"method": "r²SCAN", "program": "our DFT code", "energy_above_hull_meV_per_atom": 169, "magnetic_order": "none"}, "run_times": {"this_property": ["Our DFT code, r²SCAN single point with Bader charges (14 atoms, 400 k-points): 78 s on 4 vCPUs (Intel Xeon)."]}}